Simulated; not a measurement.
{"property": "segregation of a dopant, solute or vacancy to a planar fault", "host": "GaAs", "host_structure": "zinc-blende", "fault": "coherent twin boundary on (1 1 1)", "guest": "Mn on a site of Ga, at a charge of −1", "series": ["Guests on sites of Ga at the coherent twin boundary on (1 1 1) in zinc-blende GaAs"], "definition": "A segregation energy is that of the cell with the guest at a site, less that with it at the reference, 7.8 Å from the fault's middle. A negative one means that the fault binds the guest. The twin is a rotated one, which keeps the crystal's polarity. The cell has a uniform background of opposite charge, and no free carriers. The record is for this charge alone, which needn't be the stable one. The fault is polar: in r²SCAN an electron's potential energy steps by −0.001 eV across it, as the height rises towards the cation face. So a negative guest lies 0.001 eV higher anywhere below the fault, until free carriers screen the step. Its energies are shifted to count from the crystal on the other side, with the repeated cell's own field taken out. Every method takes r²SCAN's step, so they agree more than they otherwise would.", "method": "r²SCAN, with plane waves and PAW, in a fixed periodic cell of 240 sites, in which the faults lie 16 Å apart and the guest 13.9 Å from its images. The learned potential PET-MAD, which knows no charge, relaxed 20 starts, with the guest or its neighbours pushed off each site. r²SCAN relaxed every atom, from each ideal site, shaken and without symmetry. The plane waves faded out smoothly about a cutoff of 480 eV, with Gaussian smearing of 0.01 eV, and energies are taken to zero width. The k-mesh was 2×2×1, shifted off Γ. The DFT code's search for lower electronic states ran on each final structure, and included magnetic ones. HSE06 and PBEsol repeated the main sites as single points on r²SCAN's structures, at 360 and 360 eV. The structures were scaled by 0.999 for PBEsol, which brings the pure host to that functional's own volume. There is no spin–orbit coupling, and no vibration or temperature. Neighbours are listed out to 2.99 Å, or to 1.22 times the nearest one's distance if that is more.", "known_errors": "No segregation energy has been checked against a measurement. Wider or longer cells moved ten guests' energies by 0.003 eV (3%) on average, and at most by 0.019. A search with about three times the starts, and harder shakes, changed one of 32 cases drawn at random by over 0.01 eV: an interstitial H, by 0.08. None of those guests had a lone pair.", "segregation_energy_on_the_site_nearest_the_fault's_middle_eV": {"r2SCAN": -0.021, "HSE06": -0.022, "PBEsol": -0.017}, "agreement": "The methods agree on the sign. They span 0.005, or 25% of their mean size.", "sites": [{"height_ang": -1.23, "segregation_energy_eV": {"r2SCAN": -0.021, "HSE06": -0.022, "PBEsol": -0.017}, "r2SCAN": {"without_the_guest": {"stacking": "hexagonal", "neighbours_ang": "3 As at 2.456, 1 As at 2.467", "bader_charge_e": 0.77}, "neighbours_ang": "4 As at 2.491", "move_off_the_site_ang": 0.01, "bader_charge_e": 0.95, "moment_muB": 4.36, "gap_on_a_mesh_that_misses_the_band_edges_eV": 1.42}}, {"height_ang": 2.05, "segregation_energy_eV": {"r2SCAN": -0.001, "HSE06": -0.005, "PBEsol": 0.005}, "r2SCAN": {"without_the_guest": {"stacking": "cubic", "neighbours_ang": "4 As at 2.454", "bader_charge_e": 0.77}, "neighbours_ang": "4 As at 2.491", "move_off_the_site_ang": 0.01, "bader_charge_e": 0.95, "moment_muB": 4.36, "gap_on_a_mesh_that_misses_the_band_edges_eV": 1.4}}, {"height_ang": -4.51, "segregation_energy_eV": {"r2SCAN": -0.001}, "r2SCAN": {"without_the_guest": {"stacking": "cubic", "neighbours_ang": "4 As at 2.454", "bader_charge_e": 0.77}, "neighbours_ang": "4 As at 2.485", "move_off_the_site_ang": 0.0, "bader_charge_e": 0.95, "moment_muB": 4.35, "gap_on_a_mesh_that_misses_the_band_edges_eV": 1.44}}, {"height_ang": 5.32, "segregation_energy_eV": {"r2SCAN": 0.002}, "r2SCAN": {"without_the_guest": {"stacking": "cubic", "neighbours_ang": "4 As at 2.454", "bader_charge_e": 0.77}, "neighbours_ang": "4 As at 2.486", "move_off_the_site_ang": 0.0, "bader_charge_e": 0.95, "moment_muB": 4.35, "gap_on_a_mesh_that_misses_the_band_edges_eV": 1.43}}, {"height_ang": -7.78, "role": "the reference", "stands_at_eV": 0.001, "r2SCAN": {"without_the_guest": {"stacking": "cubic", "neighbours_ang": "4 As at 2.454", "bader_charge_e": 0.77}, "neighbours_ang": "4 As at 2.486", "move_off_the_site_ang": 0.0, "bader_charge_e": 0.95, "moment_muB": 4.35, "gap_on_a_mesh_that_misses_the_band_edges_eV": 1.44}}], "clean_fault_r2SCAN": {"energy_mJ_per_m2": 24.7, "expansion_along_the_normal_ang": 0.015, "volume_for_each_site_ang3": 22.78}, "perfect_crystal_r2SCAN": {"space_group": "F-43m (216)", "unstrained_cell_to_which_the_indices_refer": {"a_ang": 5.668, "b_ang": 5.668, "c_ang": 5.668, "alpha": 90.0, "beta": 90.0, "gamma": 90.0}, "bulk_modulus_at_fixed_shape_and_sites_GPa": 72, "unstrained_gap_eV": 0.96}, "structures_r2SCAN": {"about": "The atoms are those nearest the guest, in Å from it, with z along the fault's normal.", "cell_ang": [[12.024, -6.942, 0.0], [0.0, 13.884, 0.0], [0.0, 0.0, 32.754]], "at_a_height_of_-1.23_ang": ["Mn 0.000 0.000 0.000", "As 2.026 1.170 -0.851", "As -0.001 -2.340 -0.851", "As -2.027 1.170 -0.850", "As -0.001 0.000 2.494", "Ga 4.007 0.029 -0.038", "Ga 1.979 -3.485 -0.038", "Ga 2.029 3.456 -0.038", "Ga -1.979 -3.485 -0.038", "Ga -4.008 0.029 -0.038", "Ga -2.029 3.456 -0.038", "Ga 1.985 1.146 3.289", "Ga -0.001 -2.294 3.289", "Ga -1.987 1.146 3.289", "Ga 2.026 1.170 -3.274", "Ga 0.000 -2.339 -3.274", "Ga -2.026 1.170 -3.274"], "at_the_reference": ["Mn 0.000 0.000 0.000", "As 2.029 1.172 -0.830", "As 0.000 -2.343 -0.830", "As -2.029 1.171 -0.830", "As 0.000 0.000 2.488", "Ga -1.984 -1.145 3.283", "Ga 1.985 -1.145 3.283", "Ga 0.000 2.292 3.283", "Ga 2.027 3.458 -0.022", "Ga 4.008 0.027 -0.022", "Ga -1.981 -3.484 -0.022", "Ga 1.981 -3.484 -0.022", "Ga -4.008 0.027 -0.022", "Ga -2.027 3.458 -0.022", "Ga 2.026 1.170 -3.255", "Ga 0.000 -2.340 -3.255", "Ga -2.026 1.170 -3.255"]}, "run_times": ["r²SCAN relaxation of the perfect crystal, in the DFT code (2 atoms): 9 s on 8 vCPUs (AMD EPYC).", "r²SCAN relaxation of a fault, with single points of it and of the perfect crystal, in the DFT code, 2 runs (20 to 44 atoms): 86 to 291 s each on 16 vCPUs (AMD EPYC).", "a search of a guest's sites and forms on the learned potential PET-MAD (240 atoms): 121 s on 16 vCPUs (AMD EPYC).", "r²SCAN runs of the wide cell without a guest, in the DFT code, 2 runs (240 atoms): 76 to 251 s each on 16 vCPUs (AMD EPYC).", "r²SCAN relaxation and single point of a guest at one site, in the DFT code (240 atoms): 3,524 s on 16 vCPUs (AMD EPYC).", "r²SCAN relaxation and single point of a guest at one site, in the DFT code, 4 runs (240 atoms): 1,164 to 1,382 s each on 32 vCPUs (AMD EPYC).", "HSE06 single points on r²SCAN's structures, in the DFT code (240 atoms): 249 s on one H200.", "PBEsol search for the perfect crystal's volume, in the DFT code (2 atoms): 3 s on 8 vCPUs (AMD EPYC).", "PBEsol single points on r²SCAN's structures, in the DFT code, 3 runs (240 atoms): 575 to 952 s each on 16 vCPUs (Intel Xeon)."]}